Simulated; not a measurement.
{"material": "F-43m GaSb(100) on I-4 ZnAl₂Te₄(100)", "family": "junctions of semiconductors and insulators", "design": {"substrate": "ZnAl2Te4", "film": "GaSb", "fit": 1}, "method": "One abrupt interface between two stoichiometric slabs in vacuum, at 0 K, with the film strained to the substrate. Each crystal was relaxed beforehand in r²SCAN+rVV10 in VASP. The learned potential PET-MAD ranked its faces and endings, and with D3 chose the arrangement, and but for a ferromagnet set the film's thinning and inner displacements and each slab's far face, which DFT holds as they are. r²SCAN+rVV10 in our DFT code (PAW, 480 eV, dipole correction) relaxed up to 6 Å on each side of the interface, and the same atoms of each slab alone, for up to three pairs of endings. The values are those of the pair with the highest work of separation less what its two cuts cost in the potential. Band edges are those of the unstrained bulk crystals in HSE06, plus any spin–orbit shift from r²SCAN in VASP, lined up by the atoms' potentials in each slab's middle, and followed to the interface along any field there.", "check_against_measurements": {"summary": "The valence offsets were compared with published measurements on 103 pairs, whatever face was measured, and the conduction offsets on 40, many of them derived from measured gaps. They were 0.91 and 0.93 eV off (root mean square). Half of the valence offsets were within 0.38 eV, but 19 missed by over 1 eV, and the worst by 3.9 eV. Sorted afterwards, those with a face that is said to be made neutral by a partly filled plane, or with a warning of a field, did no better than predicting no change, and those with a gap of over 6 eV were about 1.2 eV off. The work and the dipole are unchecked. About a fifth of the library was added after this comparison: most of its magnets, ordered alloys and semimetals, every crystal of over 24 atoms, and those with Pr, Nd or a noble gas.", "properties": {"valence offset": {"bar": "missed, with a mean error in a change of 0.92 eV, against a bar of 0.35 and 1.76 for predicting no change", "least_change_taken_as_resolved": "0.95 eV"}, "conduction offset": {"bar": "missed, with a mean error in a change of 0.70 eV, against a bar of 0.35 and 1.42 for predicting no change", "least_change_taken_as_resolved": "0.95 eV"}}}, "known_limit": "An outer plane is only partly filled on ZnAl₂Te₄(100) (which keeps Te₂ of a plane of Te₄). Such a face's bare levels may be far from a real surface's, and so may the line-up where the crystals hardly bond. The comparison with measurements didn't count these among its partly filled polar planes. Where a line on other endings gives only their values, their warnings weren't printed. Such an ending may have a field, charge in its bands, next to no gap or rearranged atoms, as about half of those in a test of junctions did. Our DFT code often warns that a k-mesh, which is shifted off Γ, lacks the crystal's symmetry. For 107 bulk crystals with that warning, the HSE06 gaps were within 0.1 eV of VASP's. Its effect on the slabs is untested.", "warnings": ["Nothing tests whether the two crystals would react, or whether this interface could be grown. Other faces, endings or oxygen contents can give very different values."], "caution": "Some of these results are doubtful; see the notes after them.", "substrate": {"formula": "ZnAl2Te4", "space_group": "I-4", "lattice_lengths_A": [6.006, 6.006, 11.836], "face": "(100)", "cells_in_the_ending": 1, "outer_planes_before_relaxing": "Te₂, ZnAl₂ at 1.6 Å", "hse06_gap_eV": 2.2, "spin_orbit_coupling_included": true, "bare_ionisation_energy_eV": 6.1, "bare_electron_affinity_eV": 3.9}, "film": {"formula": "GaSb", "space_group": "F-43m", "lattice_lengths_A": [6.11, 6.11, 6.11], "face": "(100)", "cells_in_the_ending": 2, "outer_planes_before_relaxing": "Sb, Ga₂ at 1.5 Å", "hse06_gap_eV": 0.61, "spin_orbit_coupling_included": true, "bare_ionisation_energy_eV": 4.57, "bare_electron_affinity_eV": 3.95}, "fit": "4 cells of GaSb(100) on 1 of ZnAl₂Te₄(100), with [010] along [010], in 71.1 Å² and 106 atoms; the film is strained by −1.7% and −3.1% in the plane and +2.5% along its normal", "values": {"valence_offset_eV": 0.9, "conduction_offset_eV": -0.68, "work_of_separation_J_per_m2": 1.05, "shortest_distance_across_A": 2.55, "interface_dipole_eV": -0.63, "alignment": "straddling (type I), with the lower conduction edge in GaSb and the higher valence edge in GaSb"}, "standard_errors": {}, "definitions": {"valence_offset_eV": "The film's valence edge less the substrate's.", "conduction_offset_eV": "The film's conduction edge less the substrate's.", "work_of_separation_J_per_m2": "The energy to part the interface into two relaxed slabs, with the film still strained.", "shortest_distance_across_A": "The shortest distance between an atom of the substrate and one of the film.", "interface_dipole_eV": "How far joining raises the film's levels against the substrate's, from where a common vacuum level puts them."}, "search": ["the learned potential PET-MAD, with D3's dispersion, relaxed 32 placings of 2 pairs of endings, and has a work of separation of 1.09 J/m² for this one", "ZnAl₂Te₄ ends, before relaxing and in one cell of its face, in Te₂, ZnAl₂ at 1.6 Å", "GaSb(100) is made neutral by a partly filled outer plane, and ends, before relaxing and in 2 cells of its face, in Sb, Ga₂ at 1.5 Å"], "other_endings": ["in the same DFT with GaSb ending in Ga, Sb₂ at 1.5 Å, which ranks 0.20 J/m² behind: valence offset +1.67 eV, conduction offset +0.08 eV, dipole −0.18 eV and work of separation 0.58 J/m²"], "bonding": "shortest distance across 2.55 Å (Sb–Zn, the film's atom first); contacts within 1.17 times their covalent radii and 0.7 Å of both atoms' shortest: Sb–Zn 1.4 per nm² at 2.55 Å, Sb–Al 1.4 per nm² at 2.60 Å, Ga–Te 5.6 per nm² at 2.67–2.81 Å", "structure": {"cell_A": [[6.006, 0.0, 0.0], [0.0, 11.836, 0.0], [0.0, 0.0, 57.6]], "symbols": "Te Te Zn Al Al Te Te Te Te Zn Al Al Te Te Te Te Zn Al Al Te Te Te Te Zn Al Al Te Te Te Te Zn Al Al Te Te Te Te Zn Al Al Te Te Sb Ga Ga Sb Sb Ga Ga Sb Sb Ga Ga Sb Sb Ga Ga Sb Sb Ga Ga Sb Sb Ga Ga Sb Sb Ga Ga Sb Sb Ga Ga Sb Sb Ga Ga Sb Sb Ga Ga Sb Sb Ga Ga Sb Sb Ga Ga Sb Sb Ga Ga Sb Sb Ga Ga Sb Sb Ga Ga Sb Sb Ga Ga Sb", "substrate_atoms": 42, "positions_from_the_learned_potential_A": [[4.56, 7.34, 6.97], [1.44, 10.41, 7.05], [3.4, 6.43, 9.0], [2.59, 11.36, 9.07], [5.97, 8.82, 8.48], [1.43, 1.6, 10.08], [4.59, 4.35, 10.11], [4.51, 10.21, 10.3], [1.48, 7.56, 10.31], [6.0, 0.03, 11.72], [0.01, 5.9, 11.7], [3.02, 2.97, 11.71], [4.44, 7.49, 13.12], [1.59, 10.27, 13.14], [1.41, 4.35, 13.27], [4.57, 1.57, 13.29], [3.0, 5.92, 14.71], [3.0, 0.0, 14.71], [0.0, 8.88, 14.71], [1.43, 1.57, 16.12], [4.59, 4.35, 16.14], [4.42, 10.27, 16.27], [1.57, 7.49, 16.3], [0.0, 0.0, 17.71], [0.0, 5.92, 17.71], [3.0, 2.96, 17.71], [4.44, 7.49, 19.12], [1.59, 10.27, 19.14], [1.41, 4.35, 19.28], [4.57, 1.57, 19.3], [2.98, 5.93, 20.68], [3.01, 11.83, 20.68], [6.01, 8.88, 20.71], [1.43, 1.58, 22.11], [4.61, 4.35, 22.12], [4.41, 10.29, 22.27], [1.56, 7.47, 22.31], [0.2, 11.67, 23.7], [5.83, 6.07, 23.73], [3.04, 2.94, 23.63], [1.5, 4.46, 25.23], [4.52, 1.42, 25.23], [4.48, 1.46, 50.63], [3.4, 8.51, 48.62], [5.63, 0.39, 48.63], [1.51, 1.49, 47.15], [4.51, 10.36, 47.13], [0.02, 2.97, 45.55], [2.98, 11.82, 45.55], [4.5, 1.48, 43.98], [1.5, 10.35, 43.98], [3.0, 2.96, 42.41], [6.0, 11.83, 42.41], [1.5, 1.48, 40.85], [4.5, 10.35, 40.85], [6.0, 8.88, 39.28], [3.0, 11.83, 39.28], [4.5, 1.48, 37.72], [1.5, 10.35, 37.72], [3.0, 2.96, 36.15], [6.0, 11.83, 36.15], [1.5, 1.48, 34.59], [4.5, 10.35, 34.59], [6.0, 8.88, 33.02], [3.0, 11.83, 33.02], [4.5, 1.48, 31.46], [1.5, 10.35, 31.46], [3.0, 8.87, 29.87], [5.98, 11.82, 29.9], [1.53, 1.45, 28.34], [4.54, 10.35, 28.32], [5.99, 2.94, 26.88], [2.84, 11.64, 26.77], [1.71, 10.09, 25.07], [4.48, 7.38, 50.63], [3.4, 2.59, 48.62], [5.63, 6.31, 48.63], [1.51, 7.41, 47.15], [4.51, 4.45, 47.13], [0.02, 8.89, 45.55], [2.98, 5.9, 45.55], [4.5, 7.4, 43.98], [1.5, 4.44, 43.98], [3.0, 8.88, 42.41], [6.0, 5.92, 42.41], [1.5, 7.4, 40.85], [4.5, 4.44, 40.85], [6.0, 2.96, 39.28], [3.0, 5.92, 39.28], [4.5, 7.4, 37.72], [1.5, 4.44, 37.72], [3.0, 8.88, 36.15], [6.0, 5.92, 36.15], [1.5, 7.4, 34.59], [4.5, 4.44, 34.59], [6.0, 2.96, 33.02], [3.0, 5.92, 33.02], [4.5, 7.4, 31.46], [1.5, 4.44, 31.46], [3.0, 2.96, 29.91], [0.02, 5.93, 29.91], [1.46, 7.41, 28.32], [4.47, 4.48, 28.34], [0.02, 8.9, 26.66], [3.14, 6.12, 26.78], [4.29, 7.69, 25.08]], "relaxed_positions_A": [[4.56, 7.34, 6.97], [1.44, 10.41, 7.05], [3.4, 6.43, 9.0], [2.59, 11.36, 9.07], [5.97, 8.82, 8.48], [1.43, 1.6, 10.08], [4.59, 4.35, 10.11], [4.51, 10.21, 10.3], [1.48, 7.56, 10.31], [6.0, 0.03, 11.72], [0.01, 5.9, 11.7], [3.02, 2.97, 11.71], [4.44, 7.49, 13.12], [1.59, 10.27, 13.14], [1.41, 4.35, 13.27], [4.57, 1.57, 13.29], [3.0, 5.92, 14.71], [3.0, 0.0, 14.71], [0.0, 8.88, 14.71], [1.43, 1.57, 16.12], [4.59, 4.35, 16.14], [4.42, 10.27, 16.27], [1.57, 7.49, 16.3], [0.0, 0.0, 17.71], [0.0, 5.92, 17.71], [3.0, 2.96, 17.71], [4.44, 7.49, 19.12], [1.59, 10.27, 19.14], [1.41, 4.35, 19.28], [4.57, 1.57, 19.3], [2.99, 5.92, 20.7], [3.01, 11.83, 20.7], [6.0, 8.88, 20.72], [1.44, 1.59, 22.12], [4.61, 4.34, 22.14], [4.42, 10.29, 22.28], [1.56, 7.46, 22.3], [0.19, 11.69, 23.74], [5.86, 6.03, 23.75], [3.05, 2.93, 23.67], [1.52, 4.45, 25.25], [4.52, 1.42, 25.26], [4.48, 1.47, 50.63], [3.4, 8.51, 48.62], [5.63, 0.4, 48.62], [1.51, 1.49, 47.15], [4.51, 10.37, 47.13], [0.02, 2.98, 45.55], [2.98, 11.83, 45.55], [4.5, 1.48, 43.98], [1.5, 10.36, 43.98], [3.0, 2.96, 42.41], [6.0, 11.84, 42.41], [1.5, 1.48, 40.84], [4.5, 10.36, 40.84], [6.0, 8.88, 39.28], [3.0, 11.84, 39.28], [4.5, 1.48, 37.71], [1.5, 10.36, 37.71], [3.0, 2.96, 36.15], [6.0, 11.84, 36.15], [1.5, 1.48, 34.58], [4.5, 10.36, 34.58], [6.0, 8.88, 33.02], [3.0, 11.84, 33.02], [4.5, 1.48, 31.45], [1.5, 10.36, 31.45], [3.0, 8.88, 29.87], [5.98, 11.82, 29.9], [1.53, 1.45, 28.35], [4.53, 10.34, 28.31], [5.98, 2.94, 26.9], [2.83, 11.64, 26.78], [1.7, 10.11, 25.05], [4.48, 7.39, 50.63], [3.4, 2.6, 48.62], [5.63, 6.31, 48.62], [1.51, 7.41, 47.15], [4.51, 4.45, 47.13], [0.02, 8.9, 45.55], [2.98, 5.91, 45.55], [4.5, 7.4, 43.98], [1.5, 4.44, 43.98], [3.0, 8.88, 42.41], [6.0, 5.92, 42.41], [1.5, 7.4, 40.84], [4.5, 4.44, 40.84], [6.0, 2.96, 39.28], [3.0, 5.92, 39.28], [4.5, 7.4, 37.71], [1.5, 4.44, 37.71], [3.0, 8.88, 36.15], [6.0, 5.92, 36.15], [1.5, 7.4, 34.58], [4.5, 4.44, 34.58], [6.0, 2.96, 33.02], [3.0, 5.92, 33.02], [4.5, 7.4, 31.45], [1.5, 4.44, 31.45], [3.0, 2.96, 29.91], [0.03, 5.94, 29.9], [1.46, 7.44, 28.31], [4.47, 4.48, 28.35], [0.02, 8.91, 26.65], [3.16, 6.13, 26.8], [4.32, 7.66, 25.06]], "largest_force_eV_per_A": 0.054}, "notes_on_the_results": {"warnings": ["Alone, the slab of GaSb has states deep in its gap, as a face that isn't fully reconstructed does. Its bare levels, the dipole and the work may therefore be far from a real surface's.", "The joined cell has next to no gap in r²SCAN, so the offsets depend on how the states there are filled.", "The interface has rearranged, moving an atom of Sb in GaSb by 4.5 Å. The work includes that, and another search could end elsewhere."]}, "run_times": ["structure search with the learned potential PET-MAD and D3 (106 atoms): 215 s on 16 vCPUs (AMD EPYC).", "r²SCAN+rVV10 potentials and edges of a bulk crystal in our DFT code, 2 runs (2 to 7 atoms): 4 to 11 s each on 16 vCPUs (AMD EPYC, Intel Xeon).", "HSE06 band edges of a bulk crystal in our DFT code, 2 runs (2 to 7 atoms): 8 to 9 s each on 16 vCPUs (AMD EPYC).", "r²SCAN+rVV10 relaxation of a slab in our DFT code, 5 runs (42 to 106 atoms): 44 to 395 s each on 16 vCPUs (AMD EPYC).", "r²SCAN+rVV10 single point of a slab in our DFT code, 5 runs (42 to 106 atoms): 29 to 175 s each on 16 vCPUs (AMD EPYC, Intel Xeon)."]}